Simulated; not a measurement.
{"series": "Re clusters on θ-TaN(0001), with a full layer of NH in the places of the next N", "what_changes": "the number of atoms", "about": "These values are gathered from the members' own records, and the series may have further members that aren't given here. A pair of members is compared in the methods that have both. The methods disagree on it if two put it in opposite orders, each by more than any stated margin, and it's otherwise too close to tell if one is within that margin. Signs are counted likewise. A percentage is null where the mean size is within the margin. Agreement between methods doesn't show that they're right.", "quantities": [{"quantity": "binding of the last atom, against a lone adatom, in eV", "methods_and_checks": ["Slab DFT in our DFT code, on the lowest flat and heaped clusters that a search with learned potentials and DFT found. Each semilocal method relaxed those, and any hybrid's or VASP's values are single points. A positive binding is a gain. One that breaks or much stretches a bond of the slab counts as reacted, and is used only where no other was found, or where most clusters react. A cluster is heaped if an atom sits on top of others, or stands over 1.2 Å above one and clearly further from the slab, so an upright one counts. Any other is called flat, and can be tilted, puckered or even three-dimensional. Either may be a saddle. This method missed our own marks against measurements. In r²SCAN+rVV10, dimers' binding on metals had a median error of 47% (0.09 eV; always guessing the measured median gives 34%), too strong in 6 of 14, with the right sign in 10 of 11 changes over 0.1 eV. Lone atoms' binding, nearly all on metals, had a median error of 26% (0.53 eV; always guessing the measured median gives 15%), too strong in 21 of 26, with the right sign in 48 of 62 changes over 0.1 eV. Whether the flat cluster of six is the lower gave the observed wetting in 50 of 59 pairs, and wrongly said 'wets' in 9 and 'does not wet' in 0, while guessing that metals alone are wetted gets 50. No nitride, silica or passivated face was among these. The search can miss a form's lowest cluster, and the slab, its mesh or a sheet's cell can be too small. A search of twice the effort from another seed, on 25 random pairs whose surface mostly stays intact, ended over 0.1 eV lower for 8 of 129 structures and as much higher for 1 (by at most 1.2 eV, or 11% of that one's binding against free atoms). It found 6 forms that the first hadn't, and missed 3. With a denser mesh (and a metal one layer thicker) or a wider sheet, the binding per atom of 12 clusters of four against free atoms moved by at most 0.09 eV (2%). Heaped less flat moved by at most 0.11 eV (10% of its mean size), but for one case whose new search missed the lowest heap, by 2.0 eV."], "members": [{"member": "2 atoms", "note": "Its flat form's atoms differ in height by 0.9 Å, so that form isn't a level layer. A reacted structure lies 3.6 eV lower in PBEsol. Its own record lists doubts.", "PBEsol": 1.19, "r²SCAN+rVV10": 1.26, "RPBE": 1.99}, {"member": "3 atoms", "note": "A reacted structure lies 1.8 eV lower in PBEsol. Its own record lists doubts.", "PBEsol": 2.98, "r²SCAN+rVV10": 2.71, "RPBE": 2.54}, {"member": "4 atoms", "note": "A reacted structure lies 4.3 eV lower in PBEsol. Its own record lists doubts.", "PBEsol": 0.77, "r²SCAN+rVV10": 0.66, "RPBE": 1.2}, {"member": "5 atoms", "note": "A reacted structure lies 4.4 eV lower in PBEsol. Its own record lists doubts.", "PBEsol": 1.83, "r²SCAN+rVV10": 2.08}, {"member": "6 atoms", "note": "A reacted structure lies 2.4 eV lower in PBEsol. Its own record lists doubts.", "PBEsol": 2.84, "r²SCAN+rVV10": 2.78}], "agreement": {"margin": 0.05, "all methods": {"on_each_member's_sign": {"agree": 5, "disagree": 0}, "on_each_pair's_order": {"agree": 9, "disagree": 1}}, "r²SCAN+rVV10 against PBEsol": {"on_each_member's_sign": {"agree": 5, "disagree": 0}, "on_each_pair's_order": {"agree": 9, "disagree": 1}, "mean_difference": -0.024, "mean_absolute_difference_as_percent_of_the_mean_size": 7.9, "mean_absolute_difference_in_changes_between_members_as_percent_of_their_mean_size": 20.1}, "RPBE against PBEsol": {"on_each_member's_sign": {"agree": 3, "disagree": 0}, "on_each_pair's_order": {"agree": 3, "disagree": 0}, "mean_difference": 0.263, "mean_absolute_difference_as_percent_of_the_mean_size": 33.8, "mean_absolute_difference_in_changes_between_members_as_percent_of_their_mean_size": 56.1}}}, {"quantity": "energy per atom over the bulk metal, in eV", "methods_and_checks": ["Slab DFT in our DFT code, on the lowest flat and heaped clusters that a search with learned potentials and DFT found. Each semilocal method relaxed those, and any hybrid's or VASP's values are single points. A positive binding is a gain. One that breaks or much stretches a bond of the slab counts as reacted, and is used only where no other was found, or where most clusters react. A cluster is heaped if an atom sits on top of others, or stands over 1.2 Å above one and clearly further from the slab, so an upright one counts. Any other is called flat, and can be tilted, puckered or even three-dimensional. Either may be a saddle. This method missed our own marks against measurements. In r²SCAN+rVV10, dimers' binding on metals had a median error of 47% (0.09 eV; always guessing the measured median gives 34%), too strong in 6 of 14, with the right sign in 10 of 11 changes over 0.1 eV. Lone atoms' binding, nearly all on metals, had a median error of 26% (0.53 eV; always guessing the measured median gives 15%), too strong in 21 of 26, with the right sign in 48 of 62 changes over 0.1 eV. Whether the flat cluster of six is the lower gave the observed wetting in 50 of 59 pairs, and wrongly said 'wets' in 9 and 'does not wet' in 0, while guessing that metals alone are wetted gets 50. No nitride, silica or passivated face was among these. The search can miss a form's lowest cluster, and the slab, its mesh or a sheet's cell can be too small. A search of twice the effort from another seed, on 25 random pairs whose surface mostly stays intact, ended over 0.1 eV lower for 8 of 129 structures and as much higher for 1 (by at most 1.2 eV, or 11% of that one's binding against free atoms). It found 6 forms that the first hadn't, and missed 3. With a denser mesh (and a metal one layer thicker) or a wider sheet, the binding per atom of 12 clusters of four against free atoms moved by at most 0.09 eV (2%). Heaped less flat moved by at most 0.11 eV (10% of its mean size), but for one case whose new search missed the lowest heap, by 2.0 eV."], "members": [{"member": "2 atoms", "note": "Its flat form's atoms differ in height by 0.9 Å, so that form isn't a level layer. A reacted structure lies 3.6 eV lower in PBEsol. Its own record lists doubts.", "PBEsol": 4.12, "r²SCAN+rVV10": 4.07, "RPBE": 3.77}, {"member": "3 atoms", "note": "A reacted structure lies 1.8 eV lower in PBEsol. Its own record lists doubts.", "PBEsol": 3.32, "r²SCAN+rVV10": 3.38, "RPBE": 3.26}, {"member": "4 atoms", "note": "A reacted structure lies 4.3 eV lower in PBEsol. Its own record lists doubts.", "PBEsol": 3.48, "r²SCAN+rVV10": 3.55, "RPBE": 3.33}, {"member": "5 atoms", "note": "A reacted structure lies 4.4 eV lower in PBEsol. Its own record lists doubts.", "PBEsol": 3.36, "r²SCAN+rVV10": 3.36}, {"member": "6 atoms", "note": "A reacted structure lies 2.4 eV lower in PBEsol. Its own record lists doubts.", "PBEsol": 3.11, "r²SCAN+rVV10": 3.12, "RPBE": 2.9}], "agreement": {"margin": 0.04, "all methods": {"on_each_member's_sign": {"agree": 5, "disagree": 0}, "on_each_pair's_order": {"agree": 9, "disagree": 0, "too_close_to_tell": 1}}, "r²SCAN+rVV10 against PBEsol": {"on_each_member's_sign": {"agree": 5, "disagree": 0}, "on_each_pair's_order": {"agree": 9, "disagree": 0, "too_close_to_tell": 1}, "mean_difference": 0.018, "mean_absolute_difference_as_percent_of_the_mean_size": 1.1, "mean_absolute_difference_in_changes_between_members_as_percent_of_their_mean_size": 13.8}, "RPBE against PBEsol": {"on_each_member's_sign": {"agree": 4, "disagree": 0}, "on_each_pair's_order": {"agree": 6, "disagree": 0}, "mean_difference": -0.193, "mean_absolute_difference_as_percent_of_the_mean_size": 5.5, "mean_absolute_difference_in_changes_between_members_as_percent_of_their_mean_size": 29.2}}}]}